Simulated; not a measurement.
{"formula": "Ba2Nb2O7", "space_group": "Cmc2_1", "property": "a calculation that gave no result", "of": {"calculation": "a search for hops in a learned potential", "settings": {"ion": "O", "by": "vacancy"}}, "method": {"name": "a search for hops in a learned potential, for the crystal as relaxed in r²SCAN", "program": "UPET 0.3.1, and the DFT code"}, "notes": ["The remaining notes are on the crystal's structure and ground state.", "In a wide-gap oxide of Ti, V, Nb, Ta, Mo or W, the gap in r²SCAN is typically 0 to 15% below the measured edge of absorption, by our tests."], "structure": {"cell": {"a": 4.018, "b": 27.277, "c": 6.019}, "sites": [["Ba", "4a", 0, 0.0514, 0], ["Ba", "4a", 0, 0.2008, 0.4276], ["Nb", "4a", 0, 0.3364, 0.451], ["Nb", "4a", 0, 0.4389, 0.9934], ["O", "4a", 0, 0.0531, 0.5242], ["O", "4a", 0, 0.1527, 0.9833], ["O", "4a", 0, 0.2873, 0.6632], ["O", "4a", 0, 0.2968, 0.2116], ["O", "4a", 0, 0.3906, 0.7828], ["O", "4a", 0, 0.403, 0.2788], ["O", "4a", 0, 0.4941, 0.7899]], "relaxed_in": "r²SCAN", "starting_structure": "a guess, made by putting other elements into another crystal's structure, and relaxing or resizing it with learned potentials"}, "ground_state": {"method": "r²SCAN", "program": "dft", "energy_above_hull_meV_per_atom": 10, "magnetic_order": "none"}, "notes_on_the_results": {"notes": ["No barrier is given for O by vacancies, since the search in the learned potential failed to reach the saddle of a hop that may decide the barrier, and a second search, in PET-OMat, gave no sound path either. So DFT had no sound path to calculate. The search ran in the learned potential PET-MAD, in a supercell of 88 atoms that repeats every 10.0 Å, with the crystal's lattice held. The vacancy and its saddles were then relaxed again in a cell of 264 atoms (16.1 Å), whose energies are given. The potential has no notion of charge. The vacancy is lowest at O3. It is 0.01 eV higher at O4, 0.42 eV higher at O2, 0.48 eV higher at O5 and 0.54 eV higher at O7. A plain vacancy at O6 isn't stable. Energies are counted from the vacancy's lowest form. The vacancy's lowest hops are one from O3 to O5, of 2.91 Å along ⟨011⟩, with its saddle at 0.57 eV; one from O7 to O7, of 4.02 Å along a, at 0.62 eV (2.95 in the smaller cell); one from O5 to O7, of 2.82 Å along b, at 0.73 eV; one from O4 to O5, in which 2 atoms move, but not in step, by 3.00 and 2.92 Å, at 0.83 eV (1.01 in the smaller cell); one from O7 to O1, of 2.77 Å, at 0.86 eV (1.18 in the smaller cell). Of 43 candidate hops, 33 were followed to a saddle, and 9 of those proved to be several hops in a row. As the potential relaxes them, without DFT, the hops that it followed to a saddle cross the crystal along a at 0.62 eV, which fails a check and may be far off. That figure doesn't count as a value. Halfway along, and roughly relaxed by the potential in the smaller cell, one hop whose saddle wasn't reached lies at 0.87 eV. The search broke down there, so that is no result. The search was then repeated with PET-OMat as the potential. As the potential relaxes them, without DFT, the hops that it followed to a saddle cross the crystal along c at 0.91 eV, which is at best an upper limit. That figure doesn't count as a value. Halfway along, and roughly relaxed by the potential in the smaller cell, 3 hops whose saddles weren't reached lie at 0.10 eV, 0.16 eV and 1.18 eV. The search broke down there, so that is no result. Every barrier, place, length and energy here, but the perfect crystal's, comes from structures that the learned potential relaxed and DFT didn't. Fixed settings of the search for hops, unless a run says otherwise: BFGS relaxes the defect's forms to 0.015 eV/Å or for 150 steps, whichever comes first. Each hop is first relaxed halfway along, in up to 5 of the roomiest ways past the atoms in between. Only hops that may bear on a barrier, and a few more, get a band, by one of those ways. Another way gets one only if its middle lies below that band's top, so a lower way can be missed. A band starts with 5 to 9 images between its ends, and has springs of 1 eV/Å² and the improved tangent. FIRE moves it to 0.3 eV/Å or for 25 steps, and then, with its top image climbing and looser limits for the others, to 0.04 eV/Å or for 80 steps. A band that passes a resting place is split there. A top image that hasn't settled is then moved on its own, by BFGS. A hop is given up if its ends relax to other places, if over 0.12 eV/Å is left on its top image, or if an atom jumps over 2.2 Å between images. In a larger cell BFGS relaxes each form and saddle to 0.01 eV/Å or for 110 steps, with a saddle kept from moving along its unstable mode, or along its band if none is found. It counts as lost there if its fastest atom's distance to one of its 4 nearest neighbours changes by over 0.3 Å. Any band still running 120 minutes into the search is stopped, and so is any relaxation at 180 minutes. Fixed settings of the denser bands in PET-MAD: up to 12 hops that still have no saddle, and may decide the easiest path or the barrier that was asked for, get such bands from two starts, and keep the lower. Those have 7 to 35 images between their ends, whatever number the run has set, and springs of 5 eV/Å². FIRE moves them whole for up to 250 steps, and only then do their top images climb, by BFGS. They are given up 220 minutes into the search, and in this potential the search's other two limits on time are 180 minutes longer than usual. Within one search, any second potential only recalculates the energies, with no atom moved, and its figures aren't given here."]}, "run_times": {"this_calculation": ["The learned potential PET-MAD, relaxations and nudged elastic bands for a vacancy's hops, then single points of the smaller cell in PET-OMat (87 atoms, at least 33 paths, minima and saddles relaxed again with 263 atoms): 3.0 h on 16 vCPUs (AMD EPYC).", "The learned potential PET-OMat, relaxations and nudged elastic bands for a vacancy's hops, then single points of the smaller cell in PET-MAD (87 atoms, at least 45 paths, minima and saddles relaxed again with 263 atoms): 3.5 h on 16 vCPUs (AMD EPYC).", "Together these used 103 vCPU-hours."]}}